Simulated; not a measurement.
{"formula": "Cs3Ge2Cl9", "space_group": "P3m1", "property": "effective masses", "method": {"name": "r²SCAN+rVV10 without spin–orbit coupling or phonons, as the bare bands' conductivity masses, averaged over each edge's carriers at 300 K", "program": "The DFT code and BoltzTraP2 26.3.1", "known_error": "In our tests against HSE06 with spin–orbit coupling, r²SCAN's mean masses were 8% off for the electrons of 12 semiconductors and 13% off for the holes of nine, which were mostly too light."}, "notes": ["A carrier's mass is the harmonic mean over directions.", "The distance to the next band is the least at one k-point, among the states within 0.1 eV of the edge.", "A density-of-states mass gives the effective density of states at 300 K, and can lie under the conductivity mass where a band isn't parabolic.", "The remaining notes are on the crystal's structure and ground state.", "The gap of a halide in r²SCAN+rVV10 is typically 25 to 35% too narrow, by our tests."], "structure": {"cell": {"a": 7.257, "c": 9.015}, "sites": [["Cs", "1a", 0, 0, 0], ["Cs", "1b", "1/3", "2/3", 0.3307], ["Cs", "1c", "2/3", "1/3", 0.6604], ["Ge", "1a", 0, 0, 0.4647], ["Ge", "1b", "1/3", "2/3", 0.8434], ["Cl", "3d", 0.1829, 0.8171, 0.6903], ["Cl", "3d", 0.4847, 0.5153, 0.9867], ["Cl", "3d", 0.8406, 0.1594, 0.3308]], "relaxed_in": "r²SCAN+rVV10", "starting_structure": "a guess, made by putting other elements into another crystal's structure, and relaxing or resizing it with learned potentials"}, "values": {"electron_mass_mₑ": 1.5, "electron_masses_by_direction_mₑ": {"in the ab plane": 2.3, "along c": 0.84}, "electron_density_of_states_mass_mₑ": 1.3, "effective_density_of_conduction_states_at_300_K_per_cm3": 3.7e+19, "conduction_bottom_at": "A", "distance_to_the_next_conduction_band_eV": 2.56, "hole_mass_mₑ": 2.2, "hole_masses_by_direction_mₑ": {"in the ab plane": 1.6, "along c": 10}, "hole_density_of_states_mass_mₑ": 4.4, "effective_density_of_valence_states_at_300_K_per_cm3": 2.3e+20, "valence_top_at": "H", "distance_to_the_next_valence_band_eV": 1.27}, "ground_state": {"method": "r²SCAN+rVV10", "program": "dft", "energy_above_hull_meV_per_atom": 0, "magnetic_order": "none"}, "run_times": {"this_property": ["r²SCAN+rVV10 single point with band energies, 5 runs (14 atoms, 36 k-points): from 11 s (bands at 24 k-points) to 1.9 min (bands at 320 k-points) on 16 vCPUs, summing to 4.0 min.", "BoltzTraP2, band interpolation and Boltzmann transport (14 atoms, 2 bands, 386 irreducible k-points): 3 s on 4 vCPUs (AMD EPYC).", "Together these used 64 vCPU-minutes."]}}